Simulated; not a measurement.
{"material": "Pnma YScO₃(001) on F-43m ZnSe(110)", "family": "junctions of semiconductors and insulators", "design": {"substrate": "ZnSe", "film": "YScO3", "fit": 1}, "method": "One abrupt interface between two stoichiometric slabs in vacuum, at 0 K, with the film strained to the substrate. Indices are on the axes of each space group's standard setting. Each crystal was relaxed beforehand in r²SCAN+rVV10 in VASP. The learned potential PET-MAD ranked its faces and endings, and with D3 chose the arrangement, and but for magnetic metals and some other magnets set the film's thinning and inner displacements and each slab's far face, which DFT holds as they are. r²SCAN+rVV10 in our DFT code (PAW, 480 eV, dipole correction) relaxed up to 6 Å on each side of the interface, and the same atoms of each slab alone, for up to three pairs of endings. The values are those of the pair with the highest work of separation less the cost of its two cuts, which is the potential's less what the bare slabs gain in DFT. Band edges are those of the unstrained bulk crystals in HSE06, plus any spin–orbit shift from r²SCAN in VASP, lined up by the atoms' potentials in each slab's middle, and followed to the interface along any field there.", "check_against_measurements": {"summary": "The valence offsets were compared with published measurements on 103 pairs, whatever face was measured, and the conduction offsets on 40, many of them derived from measured gaps. They were 0.91 and 0.93 eV off (root mean square). Half of the valence offsets were within 0.38 eV, but 19 missed by over 1 eV, and the worst by 3.9 eV. Sorted afterwards, those with a face that is said to be made neutral by a partly filled plane, or with a warning of a field, did no better than predicting no change, and those with a gap of over 6 eV were about 1.2 eV off. The work and the dipole are unchecked. About a fifth of the library was added after this comparison: most of its magnets, ordered alloys and semimetals, every crystal of over 24 atoms, and those with Pr, Nd or a noble gas.", "properties": {"valence offset": {"bar": "missed, with a mean error in a change of 0.92 eV, against a bar of 0.35 and 1.76 for predicting no change", "least_change_taken_as_resolved": "0.95 eV"}, "conduction offset": {"bar": "missed, with a mean error in a change of 0.70 eV, against a bar of 0.35 and 1.42 for predicting no change", "least_change_taken_as_resolved": "0.95 eV"}}}, "known_limit": "Our DFT code often warns that a k-mesh, which is shifted off Γ, lacks the crystal's symmetry. For 107 bulk crystals with that warning, the HSE06 gaps were within 0.1 eV of VASP's. Its effect on the slabs is untested.", "warnings": ["Nothing tests how far the two crystals would react in time, or whether this interface could be grown. Other faces, endings or oxygen contents can give very different values."], "substrate": {"formula": "ZnSe", "space_group": "F-43m", "lattice_lengths_A": [5.645, 5.645, 5.645], "face": "(110)", "cells_in_the_ending": 1, "outer_planes_before_relaxing": "ZnSe, ZnSe at 2.0 Å", "on_the_relaxed_bare_face": "each element's outermost atom lies at a depth of 0.0 Å for Se and 0.6 Å for Zn", "hse06_gap_eV": 2.34, "r2scan_rvv10_gap_without_spin_orbit_coupling_eV": 1.87, "spin_orbit_coupling_included": true, "bare_ionisation_energy_eV": 6.18, "bare_electron_affinity_eV": 3.84}, "film": {"formula": "YScO3", "space_group": "Pnma", "lattice_lengths_A": [5.715, 7.888, 5.417], "face": "(001)", "cells_in_the_ending": 1, "outer_planes_before_relaxing": "O₂, O at 0.3 Å, Y₂Sc₂ at 1.0 Å, O at 1.7 Å", "on_the_relaxed_bare_face": "each element's outermost atom lies at a depth of 0.0 Å for O, 0.7 Å for Y and 0.8 Å for Sc", "note": "The lattice lengths are the unstrained crystal's, and the bare levels the strained film's.", "hse06_gap_eV": 6.3, "r2scan_rvv10_gap_without_spin_orbit_coupling_eV": 5.03, "spin_orbit_coupling_included": true, "bare_ionisation_energy_eV": 6.76, "bare_electron_affinity_eV": 0.46}, "fit": "1 cell of YScO₃(001) on 2 of ZnSe(110), with [100] along [001], in 45.1 Å² and 110 atoms; the film is strained by +1.2% and −1.2% in the plane and +0.1% along its normal", "values": {"valence_offset_eV": -1.38, "conduction_offset_eV": 2.58, "work_of_separation_J_per_m2": 1.3, "shortest_distance_across_A": 1.95, "interface_dipole_eV": -0.79, "alignment": "straddling (type I), with the lower conduction edge in ZnSe and the higher valence edge in ZnSe"}, "standard_errors": {}, "definitions": {"valence_offset_eV": "The film's valence edge less the substrate's.", "conduction_offset_eV": "The film's conduction edge less the substrate's.", "work_of_separation_J_per_m2": "The energy to part the interface into two relaxed slabs, with the film still strained.", "shortest_distance_across_A": "The shortest distance between an atom of the substrate and one of the film.", "interface_dipole_eV": "How far joining raises the film's levels against the substrate's, from where a common vacuum level puts them."}, "search": ["the learned potential PET-MAD, with D3's dispersion, relaxed 32 placings, and has a work of separation of 1.36 J/m² for this one", "ZnSe ends, before relaxing and in one cell of its face, in ZnSe, ZnSe at 2.0 Å", "YScO₃ ends, before relaxing and in one cell of its face, in O₂, O at 0.3 Å, Y₂Sc₂ at 1.0 Å, O at 1.7 Å"], "other_endings": [], "bonding": "shortest distance across 1.95 Å (O–Zn, the film's atom first); contacts within 1.17 times their covalent radii and 0.7 Å of both atoms' shortest: O–Zn 4.4 per nm² at 1.95 Å, Y–Se 4.4 per nm² at 2.86–2.93 Å", "structure": {"cell_A": [[0.0, 5.645, 0.0], [-7.983, 0.0, 0.0], [0.0, 0.0, 51.2]], "symbols": "Zn Se Zn Se Zn Se Zn Se Zn Se Zn Se Zn Se Zn Se Zn Se Zn Se Zn Se Zn Se Zn Se Zn Se Zn Se Zn Se Zn Se Zn Se Zn Se Zn Se O O O Y Sc Sc Y O O O O O O Y Sc Sc Y O O O O O O Y Sc Sc Y O O O O O O Y Sc Sc Y O O O O O O Y Sc Sc Y O O O O O O Y Sc Sc Y O O O O O O Y Sc Sc Y O O O", "substrate_atoms": 40, "positions_from_the_learned_potential_A": [[-2.0, 3.24, 7.33], [-0.0, 4.36, 6.7], [-3.99, 5.63, 8.77], [-2.0, 1.41, 8.87], [-1.99, 2.83, 10.87], [-3.99, 4.25, 10.82], [-3.99, 0.0, 12.84], [-2.0, 1.41, 12.84], [-2.0, 2.82, 14.83], [-3.99, 4.23, 14.83], [-3.99, 0.0, 16.83], [-2.0, 1.41, 16.83], [-2.0, 2.82, 18.82], [-3.99, 4.23, 18.82], [-4.01, 5.64, 20.81], [-2.0, 1.39, 20.8], [-1.99, 2.85, 22.72], [-3.99, 4.23, 22.81], [-3.87, 0.02, 24.75], [-1.99, 1.64, 24.81], [-5.99, 3.24, 7.33], [-3.99, 4.36, 6.7], [-7.98, 5.63, 8.77], [-5.99, 1.41, 8.87], [-5.99, 2.83, 10.87], [-7.98, 4.25, 10.82], [0.0, 0.0, 12.84], [-5.99, 1.41, 12.84], [-5.99, 2.82, 14.83], [0.0, 4.23, 14.83], [0.0, 0.0, 16.83], [-5.99, 1.41, 16.83], [-5.99, 2.82, 18.82], [0.0, 4.23, 18.82], [-7.97, 5.64, 20.81], [-5.99, 1.42, 20.83], [-5.98, 2.82, 22.83], [-7.98, 4.22, 22.8], [-0.1, 0.01, 24.74], [-5.98, 1.36, 24.82], [-4.16, 0.97, 44.5], [-7.79, 0.97, 44.5], [-1.99, 2.74, 44.25], [-5.98, 0.03, 43.77], [-0.04, 2.84, 43.72], [-3.93, 2.84, 43.73], [-1.98, 0.47, 43.7], [-5.98, 3.4, 43.45], [-3.42, 4.67, 42.63], [-0.55, 4.66, 42.63], [-3.53, 1.95, 41.98], [-0.46, 1.95, 41.98], [-5.98, 0.54, 41.68], [-1.99, 3.38, 41.18], [-0.01, 0.18, 41.01], [-3.96, 0.18, 41.01], [-5.98, 2.68, 40.9], [-1.99, 5.54, 40.31], [-4.57, 4.14, 39.96], [-7.38, 4.14, 39.96], [-4.53, 1.32, 39.35], [-7.42, 1.32, 39.35], [-1.99, 2.73, 39.01], [-5.98, 5.52, 38.42], [-7.98, 3.04, 38.31], [-3.98, 3.04, 38.31], [-1.99, 0.56, 38.2], [-5.98, 3.36, 37.61], [-3.44, 4.77, 37.27], [-0.55, 4.77, 37.27], [-3.44, 1.94, 36.64], [-0.55, 1.94, 36.64], [-5.98, 0.54, 36.3], [-1.99, 3.38, 35.71], [-7.98, 0.22, 35.6], [-3.99, 0.22, 35.6], [-5.97, 2.7, 35.49], [-1.99, 5.55, 34.9], [-4.53, 4.14, 34.56], [-7.43, 4.14, 34.56], [-4.53, 1.32, 33.92], [-7.42, 1.32, 33.92], [-1.99, 2.73, 33.59], [-5.98, 5.52, 32.99], [-7.98, 3.04, 32.89], [-3.98, 3.04, 32.89], [-1.99, 0.56, 32.78], [-5.98, 3.36, 32.18], [-3.44, 4.77, 31.85], [-0.55, 4.77, 31.85], [-3.41, 1.91, 31.25], [-0.56, 1.91, 31.25], [-5.98, 0.53, 30.82], [-1.99, 3.38, 30.27], [-7.98, 0.23, 30.2], [-3.99, 0.23, 30.2], [-5.98, 2.72, 30.01], [-1.99, 5.58, 29.54], [-4.25, 3.99, 29.32], [-7.71, 4.0, 29.32], [-4.5, 1.31, 28.45], [-7.48, 1.3, 28.44], [-1.99, 2.7, 28.02], [-5.98, 0.06, 27.33], [-7.96, 3.17, 27.53], [-4.0, 3.17, 27.54], [-1.98, 0.45, 27.47], [-5.98, 3.51, 27.32], [-3.71, 4.97, 26.57], [-0.26, 4.96, 26.56]], "relaxed_positions_A": [[-2.0, 3.24, 7.33], [-0.0, 4.36, 6.7], [-3.99, 5.63, 8.77], [-2.0, 1.41, 8.87], [-1.99, 2.83, 10.87], [-3.99, 4.25, 10.82], [-3.99, 0.0, 12.84], [-2.0, 1.41, 12.84], [-2.0, 2.82, 14.83], [-3.99, 4.23, 14.83], [-3.99, 0.0, 16.83], [-2.0, 1.41, 16.83], [-2.0, 2.82, 18.82], [-3.99, 4.23, 18.82], [-4.01, 5.64, 20.82], [-1.99, 1.38, 20.79], [-1.99, 2.85, 22.72], [-3.99, 4.23, 22.81], [-3.87, 0.02, 24.76], [-1.99, 1.63, 24.8], [-5.99, 3.24, 7.33], [-3.99, 4.36, 6.7], [-7.98, 5.63, 8.77], [-5.99, 1.41, 8.87], [-5.99, 2.83, 10.87], [-7.98, 4.25, 10.82], [0.0, 0.0, 12.84], [-5.99, 1.41, 12.84], [-5.99, 2.82, 14.83], [0.0, 4.23, 14.83], [0.0, 0.0, 16.83], [-5.99, 1.41, 16.83], [-5.99, 2.82, 18.82], [0.0, 4.23, 18.82], [-7.96, 5.64, 20.82], [-5.99, 1.43, 20.83], [-5.98, 2.81, 22.85], [-7.98, 4.23, 22.81], [-0.11, 0.02, 24.75], [-5.98, 1.35, 24.81], [-4.16, 0.98, 44.51], [-7.79, 0.98, 44.51], [-1.99, 2.74, 44.25], [-5.98, 0.03, 43.78], [-0.04, 2.84, 43.73], [-3.93, 2.84, 43.74], [-1.98, 0.48, 43.71], [-5.98, 3.4, 43.46], [-3.42, 4.67, 42.64], [-0.55, 4.66, 42.64], [-3.53, 1.96, 41.99], [-0.46, 1.95, 41.99], [-5.98, 0.55, 41.69], [-1.99, 3.38, 41.19], [-0.01, 0.18, 41.02], [-3.96, 0.18, 41.02], [-5.98, 2.69, 40.91], [-1.99, 5.54, 40.32], [-4.57, 4.14, 39.97], [-7.39, 4.14, 39.97], [-4.53, 1.32, 39.36], [-7.43, 1.32, 39.36], [-1.99, 2.73, 39.02], [-5.98, 5.52, 38.43], [-7.98, 3.04, 38.32], [-3.98, 3.04, 38.32], [-1.99, 0.56, 38.21], [-5.98, 3.36, 37.62], [-3.44, 4.77, 37.28], [-0.55, 4.77, 37.28], [-3.45, 1.95, 36.64], [-0.55, 1.95, 36.64], [-5.98, 0.54, 36.31], [-1.99, 3.39, 35.72], [-7.98, 0.22, 35.61], [-3.99, 0.22, 35.61], [-5.98, 2.7, 35.5], [-1.99, 5.55, 34.91], [-4.53, 4.14, 34.57], [-7.43, 4.14, 34.57], [-4.53, 1.32, 33.93], [-7.43, 1.32, 33.93], [-1.99, 2.73, 33.59], [-5.98, 5.52, 33.0], [-7.98, 3.04, 32.89], [-3.98, 3.04, 32.9], [-1.99, 0.56, 32.79], [-5.98, 3.36, 32.19], [-3.44, 4.77, 31.86], [-0.55, 4.77, 31.86], [-3.42, 1.91, 31.26], [-0.56, 1.91, 31.25], [-5.98, 0.54, 30.83], [-1.99, 3.39, 30.28], [-7.97, 0.23, 30.21], [-3.99, 0.23, 30.21], [-5.98, 2.72, 30.01], [-1.99, 5.59, 29.55], [-4.25, 4.0, 29.33], [-7.71, 4.0, 29.33], [-4.49, 1.31, 28.45], [-7.49, 1.3, 28.45], [-1.99, 2.7, 28.03], [-5.98, 0.04, 27.35], [-7.97, 3.17, 27.54], [-4.0, 3.17, 27.54], [-1.98, 0.46, 27.49], [-5.98, 3.49, 27.34], [-3.72, 4.97, 26.58], [-0.26, 4.97, 26.57]], "largest_force_eV_per_A": 0.048}, "run_times": ["structure search with the learned potential PET-MAD and D3 (110 atoms): 189 s on 16 vCPUs (AMD EPYC).", "r²SCAN+rVV10 potentials and edges of a bulk crystal in our DFT code, 2 runs (2 to 20 atoms): 5 to 13 s each on 16 vCPUs (AMD EPYC, Intel Xeon).", "HSE06 band edges of a bulk crystal in our DFT code (2 atoms): 6 s on 16 vCPUs (AMD EPYC).", "HSE06 band edges of a bulk crystal in our DFT code (20 atoms): 14 s on 60 vCPUs (AMD EPYC).", "r²SCAN+rVV10 relaxation of a slab in our DFT code, 3 runs (40 to 110 atoms): 29 to 183 s each on 16 vCPUs (AMD EPYC).", "r²SCAN+rVV10 single point of a slab in our DFT code, 3 runs (40 to 110 atoms): 30 to 121 s each on 16 vCPUs (AMD EPYC)."]}